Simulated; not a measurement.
{"formula": "Ra2LuSbO6", "space_group": "Fm-3m", "property": "effective masses", "method": {"name": "r²SCAN without spin–orbit coupling or phonons, as the bare bands' conductivity masses, averaged over each edge's carriers at 300 K", "program": "The DFT code and BoltzTraP2 26.3.1", "known_error": "In our tests against HSE06 with spin–orbit coupling, r²SCAN's mean masses were 8% off for the electrons of 12 semiconductors and 13% off for the holes of nine, which were mostly too light."}, "notes": ["The distance to the next band is the least at one k-point, among the states within 0.1 eV of the edge.", "r²SCAN puts lutetium's filled 4f level too high, so it may form the valence top here or mix into it, where a real crystal's doesn't.", "The remaining notes are on the crystal's structure and ground state.", "Nearly all the compounds of Ra from which the hull is built are copies of like elements' compounds, so a missing competing phase is likelier than usual.", "The gap in r²SCAN is typically 20 to 30% too narrow, by our tests."], "structure": {"cell": {"a": 8.456}, "sites": [["Ra", "8c", 0.25, 0.25, 0.25], ["Lu", "4a", 0, 0, 0], ["Sb", "4b", 0.5, 0.5, 0.5], ["O", "24e", 0.2622, 0, 0]], "relaxed_in": "r²SCAN", "starting_structure": "a guess, made by putting other elements into another crystal's structure, with its cell estimated from like compounds, by learned potentials and a fit to DFT's volumes"}, "values": {"electron_mass_mₑ": 0.34, "electron_density_of_states_mass_mₑ": 0.33, "effective_density_of_conduction_states_at_300_K_per_cm3": 4.9e+18, "conduction_bottom_at": "Γ", "distance_to_the_next_conduction_band_eV": 1.89, "hole_mass_mₑ": 2.9, "hole_density_of_states_mass_mₑ": 13, "effective_density_of_valence_states_at_300_K_per_cm3": 1.2e+21, "valence_top_at": "Γ", "distance_to_the_next_valence_band_eV": 0.0}, "ground_state": {"method": "r²SCAN", "program": "dft", "energy_above_hull_meV_per_atom": 0, "magnetic_order": "none"}, "notes_on_the_results": {"notes": ["Three bands meet at the valence top, to within 5 meV."]}, "run_times": {"this_property": ["r²SCAN single point with band energies, 3 runs (10 atoms, 4×4×4 k-mesh): from 9 s (bands at 84 k-points) to 23 s (bands at 108 k-points) on 4 vCPUs, summing to 42 s.", "r²SCAN single point with band energies, 3 runs (10 atoms, 4×4×4 k-mesh): from 6 s (bands at 251 k-points) to 10 s (bands at 320 k-points) on 16 vCPUs (AMD EPYC), summing to 25 s.", "BoltzTraP2, band interpolation and Boltzmann transport (10 atoms, 7 bands, 439 irreducible k-points): 24 s on 4 vCPUs (Intel Xeon).", "Together these used 11 vCPU-minutes."]}}